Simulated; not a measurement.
{"formula": "Ba3MgUS6", "space_group": "R-3c", "property": "effective masses", "method": {"name": "r²SCAN+rVV10 without spin–orbit coupling or phonons, as the bare bands' conductivity masses, averaged over each edge's carriers at 300 K", "program": "The DFT code and BoltzTraP2 26.3.1"}, "notes": ["A carrier's mass is the harmonic mean over directions.", "The distance to the next band is the least at one k-point, among the states within 0.1 eV of the edge.", "A density-of-states mass is that of one band with both spins which would hold as many carriers.", "The moments are held in their order, which a real crystal may have lost at 300 K. Another order, even of nearly the same energy, can halve or double a heavy mass.", "In reality an actinide's 5f bands are much changed by spin–orbit coupling and by correlation, which are left out, so the figures for any edge that is made of them are only a rough guide.", "Coordinates of k are in the reciprocal axes of the conventional cell.", "The remaining notes are on the crystal's structure and ground state.", "A partly filled 5f shell has several states in r²SCAN, and a calculation can end in one that is up to 0.1 eV per atom above the lowest, with another gap and another ranking of the magnetic orders.", "The ground state's moments on uranium are the spins alone, without the orbital moments that spin–orbit coupling brings. The real moments on uranium, and their order, may be quite different, or they may vanish.", "r²SCAN puts the filled 5f levels of uranium too high and the empty ones too low, so the real gap may be much wider than r²SCAN's.", "With spin–orbit coupling a gap in r²SCAN+rVV10 is usually too narrow, so it needn't be nearer the real one than the gap without.", "r²SCAN+rVV10 can choose the wrong magnetic order, or give one to a crystal that really has none."], "caution": "Some of these results are doubtful; see the notes after them.", "structure": {"cell": {"a": 12.057, "c": 13.699}, "sites": [["Ba", "18e", 0.3793, 0, 0.25], ["Mg", "6b", 0, 0, 0], ["U", "6a", 0, 0, 0.25], ["S", "36f", 0.0254, 0.1805, 0.3824]], "relaxed_in": "r²SCAN+rVV10", "starting_structure": "a guess, made by putting other elements into another crystal's structure, and relaxing or resizing it with learned potentials"}, "values": {"electron_mass_mₑ": 11, "electron_masses_by_direction_mₑ": {"in the ab plane": 14, "along c": 8.0}, "electron_density_of_states_mass_mₑ": 8.8, "effective_density_of_conduction_states_at_300_K_per_cm3": 6.6e+20, "conduction_bottom_at": "zone-boundary point k = (0.5, 0.5, 0)", "distance_to_the_next_conduction_band_of_its_spin_eV": 0.0, "distance_to_the_conduction_bottom_of_the_other_spin_eV": 0.63, "hole_mass_mₑ": 1.5, "hole_masses_by_direction_mₑ": {"in the ab plane": 7.2, "along c": 0.58}, "hole_density_of_states_mass_mₑ": 1.5, "effective_density_of_valence_states_at_300_K_per_cm3": 4.4e+19, "valence_top_at": "Γ", "distance_to_the_next_valence_band_of_its_spin_eV": 0.21, "distance_to_the_valence_top_of_the_other_spin_eV": 1.35}, "ground_state": {"method": "r²SCAN+rVV10", "program": "dft", "energy_above_hull_meV_per_atom": 0, "magnetic_order": "ferromagnetic", "kind_of_order_is_decided_in_this_method": false}, "notes_on_the_results": {"notes": ["Spin–orbit coupling, which is left out, takes much of r²SCAN+rVV10's gap, so the real masses may be far from these, and even several times lighter.", "The gap of these bands, 0.66 eV, is well under HSE06's, 2.29, so their edges may be other states than the real ones, or have other shapes.", "The remaining notes are on the crystal's structure and ground state.", "The magnetic order is undecided, since the lowest states are too close to rank with confidence.", "The gap depends on the order: in r²SCAN+rVV10 and on the same k-points, another state, with opposed spins and no net moment, has a gap that is 0.09 eV wider."], "on_the_method": {"known_error": "We have no test on magnets or on bands as narrow as its electrons', whose masses depend strongly on the functional, and whose real carriers often hop as small polarons."}}, "run_times": {"this_property": ["r²SCAN+rVV10 single point with band energies, 5 runs (22 atoms, 128 k-points, spin-polarised): from 33 s (bands at 114 k-points) to 3.5 min (bands at 320 k-points) on 16 vCPUs, summing to 8.3 min.", "BoltzTraP2, band interpolation and Boltzmann transport (22 atoms, 8 bands, 351 irreducible k-points): 3 s on 4 vCPUs (AMD EPYC).", "Together these used 2.2 vCPU-hours."]}}